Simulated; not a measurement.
{"material": "Pmn2₁ Cu₂HgSiS₄(010) on I-42m Ag₂ZnSnS₄(110)", "family": "junctions of semiconductors and insulators", "design": {"substrate": "Ag2ZnSnS4", "film": "Cu2HgSiS4", "fit": 1}, "method": "One abrupt interface between two stoichiometric slabs in vacuum, at 0 K, with the film strained to the substrate. Indices are on the axes of each space group's standard setting. Each crystal was relaxed beforehand in r²SCAN+rVV10 in VASP. The learned potential PET-MAD ranked its faces and endings, and with D3 chose the arrangement, and but for magnetic metals and some other magnets set the film's thinning and inner displacements and each slab's far face, which DFT holds as they are. r²SCAN+rVV10 in our DFT code (PAW, 480 eV, dipole correction) relaxed up to 6 Å on each side of the interface, and the same atoms of each slab alone, for up to three pairs of endings. The values are those of the pair with the highest work of separation less the cost of its two cuts, which is the potential's less what the bare slabs gain in DFT. Band edges are those of the unstrained bulk crystals in HSE06, plus any spin–orbit shift from r²SCAN in VASP, lined up by the atoms' potentials in each slab's middle, and followed to the interface along any field there.", "check_against_measurements": {"summary": "The valence offsets were compared with published measurements on 103 pairs, whatever face was measured, and the conduction offsets on 40, many of them derived from measured gaps. They were 0.91 and 0.93 eV off (root mean square). Half of the valence offsets were within 0.38 eV, but 19 missed by over 1 eV, and the worst by 3.9 eV. Sorted afterwards, those with a face that is said to be made neutral by a partly filled plane, or with a warning of a field, did no better than predicting no change, and those with a gap of over 6 eV were about 1.2 eV off. The work and the dipole are unchecked. About a fifth of the library was added after this comparison: most of its magnets, ordered alloys and semimetals, every crystal of over 24 atoms, and those with Pr, Nd or a noble gas.", "properties": {"valence offset": {"bar": "missed, with a mean error in a change of 0.92 eV, against a bar of 0.35 and 1.76 for predicting no change", "least_change_taken_as_resolved": "0.95 eV"}, "conduction offset": {"bar": "missed, with a mean error in a change of 0.70 eV, against a bar of 0.35 and 1.42 for predicting no change", "least_change_taken_as_resolved": "0.95 eV"}}}, "known_limit": "Our DFT code often warns that a k-mesh, which is shifted off Γ, lacks the crystal's symmetry. For 107 bulk crystals with that warning, the HSE06 gaps were within 0.1 eV of VASP's. Its effect on the slabs is untested.", "warnings": ["Nothing tests how far the two crystals would react in time, or whether this interface could be grown. Other faces, endings or oxygen contents can give very different values."], "caution": "Some of these results are doubtful; see the notes after them.", "substrate": {"formula": "Ag2ZnSnS4", "space_group": "I-42m", "lattice_lengths_A": [5.451, 5.451, 12.152], "face": "(110)", "cells_in_the_ending": 1, "outer_planes_before_relaxing": "AgS, ZnSnS₂ at 2.0 Å (the cut goes through a plane of Ag₂S₂, and leaves it partly filled, with AgS)", "on_the_relaxed_bare_face": "each element's outermost atom lies at a depth of 0.0 Å for S, 0.9 Å for Ag, 2.0 Å for Sn and 2.6 Å for Zn", "hse06_gap_eV": 1.32, "r2scan_rvv10_gap_without_spin_orbit_coupling_eV": 0.64, "spin_orbit_coupling_included": true, "bare_ionisation_energy_eV": 6.53, "bare_electron_affinity_eV": 5.2}, "film": {"formula": "Cu2HgSiS4", "space_group": "Pmn2_1", "lattice_lengths_A": [7.58, 6.42, 6.249], "face": "(010)", "cells_in_the_ending": 1, "outer_planes_before_relaxing": "Cu₂S₂, SiS at 0.9 Å, HgS at 1.2 Å", "on_the_relaxed_bare_face": "each element's outermost atom lies at a depth of 0.0 Å for S, 0.8 Å for Cu, 1.1 Å for Si and 1.2 Å for Hg", "note": "The lattice lengths are the unstrained crystal's, and the bare levels the strained film's.", "hse06_gap_eV": 1.64, "r2scan_rvv10_gap_without_spin_orbit_coupling_eV": 0.74, "spin_orbit_coupling_included": true, "bare_ionisation_energy_eV": 5.9, "bare_electron_affinity_eV": 4.26}, "fit": "2 cells of Cu₂HgSiS₄(010) on 2 of Ag₂ZnSnS₄(110), with [100] along [1-10], in 93.7 Å² and 224 atoms; the film is strained by +1.7% and −2.8% in the plane and +0.4% along its normal", "values": {"valence_offset_eV": 0.31, "conduction_offset_eV": 0.62, "work_of_separation_J_per_m2": 0.48, "shortest_distance_across_A": 2.26, "interface_dipole_eV": -0.32, "alignment": "staggered (type II), with the lower conduction edge in Ag₂ZnSnS₄ and the higher valence edge in Cu₂HgSiS₄"}, "standard_errors": {}, "definitions": {"valence_offset_eV": "The film's valence edge less the substrate's.", "conduction_offset_eV": "The film's conduction edge less the substrate's.", "work_of_separation_J_per_m2": "The energy to part the interface into two relaxed slabs, with the film still strained.", "shortest_distance_across_A": "The shortest distance between an atom of the substrate and one of the film.", "interface_dipole_eV": "How far joining raises the film's levels against the substrate's, from where a common vacuum level puts them."}, "search": ["the learned potential PET-MAD, with D3's dispersion, relaxed 32 placings, and has a work of separation of 0.49 J/m² for this one", "Ag₂ZnSnS₄ ends, before relaxing and in one cell of its face, in AgS, ZnSnS₂ at 2.0 Å (the cut goes through a plane of Ag₂S₂, and leaves it partly filled, with AgS)", "Cu₂HgSiS₄ ends, before relaxing and in one cell of its face, in Cu₂S₂, SiS at 0.9 Å, HgS at 1.2 Å"], "other_endings": [], "bonding": "shortest distance across 2.26 Å (Cu–S, the film's atom first); contacts within 1.17 times their covalent radii and 0.7 Å of both atoms' shortest: Cu–S 2.1 per nm² at 2.26 Å, S–Ag 3.2 per nm² at 2.52–2.85 Å, Hg–Ag 1.1 per nm² at 3.03 Å", "structure": {"cell_A": [[4.129, 6.509, 0.0], [-10.261, 6.509, 0.0], [0.0, 0.0, 64.0]], "symbols": "S Ag Zn Sn S S S Ag Ag S Zn Sn S S S Ag Ag S Zn Sn S S S Ag Ag S Zn Sn S S S Ag Ag S Zn Sn S S S Ag Ag S Zn Sn S S Ag S S Ag Zn Sn S S S Ag Ag S Zn Sn S S S Ag Ag S Zn Sn S S S Ag Ag S Zn Sn S S S Ag Ag S Zn Sn S S S Ag Ag S Zn Sn S S Ag S S S Cu Cu S Si Hg S S Hg Si S Cu Cu S S S S Cu Cu S Si Hg S S Hg Si S Cu Cu S S S S Cu Cu S Si Hg S S Hg Si S Cu Cu S S S S Cu Cu S Si Hg S S Hg Si S Cu Cu S S S S Cu Cu S Si Hg S S Hg Si S Cu Cu S S S S Cu Cu S Si Hg S S Hg Si S Cu Cu S S S S Cu Cu S Si Hg S S Hg Si S Cu Cu S S S S Cu Cu S Si Hg S S Hg Si S Cu Cu S S", "substrate_atoms": 96, "positions_from_the_learned_potential_A": [[-2.11, 5.61, 7.52], [0.05, 5.73, 8.38], [1.78, 3.29, 10.14], [-2.94, 6.49, 9.51], [1.97, 5.53, 9.7], [-0.13, 2.4, 9.37], [-6.94, 8.99, 11.59], [-1.34, 3.27, 11.4], [0.46, 6.43, 11.57], [-1.95, 5.74, 11.63], [-3.07, 6.51, 13.52], [-8.2, 9.76, 13.52], [-0.17, 2.34, 13.52], [1.94, 5.67, 13.52], [-1.88, 5.76, 15.4], [0.53, 6.51, 15.44], [-1.53, 3.25, 15.44], [-7.02, 9.01, 15.49], [-8.2, 9.76, 17.37], [-3.07, 6.51, 17.37], [1.89, 5.59, 17.37], [-0.12, 2.42, 17.37], [-7.02, 9.01, 19.25], [-1.53, 3.25, 19.3], [0.53, 6.51, 19.3], [-1.88, 5.76, 19.35], [-3.07, 6.51, 21.23], [-8.2, 9.76, 21.23], [-0.17, 2.34, 21.23], [1.94, 5.67, 21.23], [-1.88, 5.76, 23.1], [0.53, 6.51, 23.15], [-1.53, 3.25, 23.15], [-7.02, 9.01, 23.2], [-8.2, 9.76, 25.08], [-3.07, 6.51, 25.08], [1.89, 5.59, 25.08], [-0.12, 2.42, 25.08], [-7.0, 8.94, 26.88], [-1.53, 3.25, 27.07], [0.69, 6.46, 27.21], [-1.9, 5.79, 27.1], [3.86, 6.61, 28.48], [-8.02, 9.73, 28.93], [-0.06, 2.32, 28.95], [1.98, 5.62, 29.22], [-4.6, 9.82, 31.07], [-6.81, 8.78, 30.73], [-5.17, 12.12, 7.52], [-7.15, 5.73, 8.38], [-1.28, 9.8, 10.14], [-10.14, 6.49, 9.51], [-5.22, 5.53, 9.7], [-3.19, 8.91, 9.37], [-3.87, 2.48, 11.59], [-4.4, 9.78, 11.4], [-6.73, 6.43, 11.57], [-5.01, 12.24, 11.63], [-10.26, 6.51, 13.52], [-1.0, 9.76, 13.52], [-3.24, 8.84, 13.52], [-5.25, 5.67, 13.52], [-9.08, 5.76, 15.4], [-6.66, 6.51, 15.44], [-4.6, 9.76, 15.44], [-3.95, 2.51, 15.49], [-5.13, 3.25, 17.37], [-10.26, 6.51, 17.37], [-5.31, 5.59, 17.37], [-3.19, 8.93, 17.37], [-3.95, 2.51, 19.25], [-4.6, 9.76, 19.3], [-6.66, 6.51, 19.3], [-9.08, 5.76, 19.35], [-10.26, 6.51, 21.23], [-1.0, 9.76, 21.23], [-3.24, 8.84, 21.23], [-5.25, 5.67, 21.23], [-9.08, 5.76, 23.1], [-6.66, 6.51, 23.15], [-4.6, 9.76, 23.15], [-3.95, 2.51, 23.2], [-5.13, 3.25, 25.08], [-10.26, 6.51, 25.08], [-5.31, 5.59, 25.08], [-3.19, 8.93, 25.08], [0.19, 8.96, 26.89], [-4.6, 9.7, 27.06], [-6.45, 6.45, 27.26], [-9.02, 5.74, 27.03], [-3.51, 6.55, 28.54], [-1.0, 9.55, 28.93], [-3.33, 8.78, 29.04], [-5.33, 5.45, 29.29], [-1.75, 2.54, 30.73], [0.04, 8.27, 30.62], [-0.27, 8.31, 56.47], [-2.09, 5.43, 56.48], [1.55, 7.33, 55.67], [-0.45, 4.17, 55.68], [1.53, 5.14, 55.78], [-1.81, 7.27, 55.44], [-8.96, 7.25, 55.3], [-0.88, 2.09, 55.04], [-1.47, 7.04, 53.31], [0.68, 5.68, 53.32], [-1.36, 2.41, 52.98], [-3.15, 3.54, 52.83], [-5.97, 12.14, 52.13], [-8.01, 8.94, 52.14], [2.5, 7.03, 52.01], [0.23, 3.46, 52.01], [-0.3, 8.31, 49.98], [-2.13, 5.44, 49.98], [1.74, 7.32, 49.88], [-0.35, 4.02, 49.88], [1.46, 5.18, 49.16], [-1.88, 7.3, 48.95], [-9.09, 7.31, 48.8], [-0.97, 2.15, 48.7], [-1.47, 7.03, 46.86], [0.67, 5.68, 46.76], [-1.38, 2.42, 46.61], [-3.17, 3.55, 46.41], [-5.98, 12.15, 45.68], [-8.02, 8.94, 45.68], [2.51, 7.06, 45.58], [0.2, 3.43, 45.59], [-0.3, 8.31, 43.53], [-2.13, 5.44, 43.53], [1.74, 7.32, 43.43], [-0.35, 4.02, 43.44], [1.46, 5.18, 42.71], [-1.88, 7.3, 42.51], [-9.09, 7.31, 42.35], [-0.97, 2.15, 42.26], [-1.47, 7.03, 40.42], [0.67, 5.68, 40.32], [-1.38, 2.42, 40.17], [-3.17, 3.55, 39.96], [-5.98, 12.15, 39.24], [-8.02, 8.94, 39.23], [2.51, 7.06, 39.14], [0.2, 3.43, 39.14], [-0.28, 8.34, 37.1], [-2.09, 5.45, 37.1], [1.75, 7.32, 36.99], [-0.33, 4.03, 37.0], [1.46, 5.2, 36.24], [-1.85, 7.32, 36.07], [-9.07, 7.25, 35.85], [-0.91, 2.15, 35.88], [-1.44, 7.07, 33.97], [0.67, 5.65, 33.78], [-1.35, 2.37, 33.79], [-3.19, 3.43, 33.6], [-5.98, 12.25, 33.42], [-8.11, 9.01, 32.54], [2.58, 7.01, 32.76], [0.1, 3.44, 32.62], [-5.4, 11.57, 56.47], [-7.22, 8.68, 56.48], [-3.58, 10.59, 55.67], [-5.59, 7.43, 55.68], [-3.6, 8.39, 55.78], [-6.95, 10.52, 55.44], [-3.83, 4.0, 55.3], [-6.01, 5.35, 55.04], [-6.6, 10.29, 53.31], [-4.45, 8.93, 53.32], [-6.49, 5.66, 52.98], [-8.28, 6.8, 52.83], [-0.84, 8.88, 52.13], [-2.87, 5.68, 52.14], [-2.63, 10.28, 52.01], [-4.9, 6.71, 52.01], [-5.43, 11.56, 49.98], [-7.26, 8.69, 49.98], [-3.39, 10.57, 49.88], [-5.48, 7.27, 49.88], [-3.67, 8.43, 49.16], [-7.01, 10.55, 48.95], [-3.96, 4.05, 48.8], [-6.1, 5.41, 48.7], [-6.6, 10.29, 46.86], [-4.46, 8.94, 46.76], [-6.51, 5.67, 46.61], [-8.3, 6.8, 46.41], [-0.85, 8.89, 45.68], [-2.89, 5.69, 45.68], [-2.63, 10.32, 45.58], [-4.93, 6.69, 45.59], [-5.43, 11.56, 43.53], [-7.26, 8.69, 43.53], [-3.39, 10.57, 43.43], [-5.48, 7.27, 43.44], [-3.67, 8.43, 42.71], [-7.01, 10.55, 42.51], [-3.96, 4.05, 42.35], [-6.1, 5.41, 42.26], [-6.6, 10.29, 40.42], [-4.46, 8.94, 40.32], [-6.51, 5.67, 40.17], [-8.3, 6.8, 39.96], [-0.85, 8.89, 39.24], [-2.89, 5.69, 39.23], [-2.63, 10.32, 39.14], [-4.93, 6.69, 39.14], [-5.44, 11.55, 37.1], [-7.28, 8.67, 37.1], [-3.4, 10.57, 37.0], [-5.49, 7.25, 36.99], [-3.66, 8.43, 36.3], [-7.04, 10.54, 36.09], [-3.96, 4.11, 35.96], [-6.13, 5.4, 35.8], [-6.64, 10.21, 34.01], [-4.56, 8.75, 33.95], [-6.5, 5.63, 33.67], [-8.23, 6.86, 33.43], [-0.89, 8.95, 32.56], [-3.05, 5.61, 33.47], [-2.71, 10.27, 32.68], [-4.88, 6.58, 32.68]], "relaxed_positions_A": [[-2.11, 5.61, 7.52], [0.05, 5.73, 8.38], [1.78, 3.29, 10.14], [-2.94, 6.49, 9.51], [1.97, 5.53, 9.7], [-0.13, 2.4, 9.37], [-6.94, 8.99, 11.59], [-1.34, 3.27, 11.4], [0.46, 6.43, 11.57], [-1.95, 5.74, 11.63], [-3.07, 6.51, 13.52], [-8.2, 9.76, 13.52], [-0.17, 2.34, 13.52], [1.94, 5.67, 13.52], [-1.88, 5.76, 15.4], [0.53, 6.51, 15.44], [-1.53, 3.25, 15.44], [-7.02, 9.01, 15.49], [-8.2, 9.76, 17.37], [-3.07, 6.51, 17.37], [1.89, 5.59, 17.37], [-0.12, 2.42, 17.37], [-7.02, 9.01, 19.25], [-1.53, 3.25, 19.3], [0.53, 6.51, 19.3], [-1.88, 5.76, 19.35], [-3.07, 6.51, 21.23], [-8.2, 9.76, 21.23], [-0.17, 2.34, 21.23], [1.94, 5.67, 21.23], [-1.88, 5.76, 23.1], [0.53, 6.51, 23.15], [-1.53, 3.25, 23.15], [-7.02, 9.01, 23.2], [-8.2, 9.76, 25.08], [-3.07, 6.51, 25.08], [1.89, 5.59, 25.08], [-0.12, 2.42, 25.08], [-7.0, 8.93, 26.88], [-1.54, 3.24, 27.08], [0.68, 6.46, 27.21], [-1.9, 5.78, 27.09], [3.86, 6.62, 28.49], [-8.01, 9.73, 28.94], [-0.06, 2.33, 28.96], [1.97, 5.62, 29.21], [-4.62, 9.83, 31.11], [-6.81, 8.79, 30.74], [-5.17, 12.12, 7.52], [-7.15, 5.73, 8.38], [-1.28, 9.8, 10.14], [-10.14, 6.49, 9.51], [-5.22, 5.53, 9.7], [-3.19, 8.91, 9.37], [-3.87, 2.48, 11.59], [-4.4, 9.78, 11.4], [-6.73, 6.43, 11.57], [-5.01, 12.24, 11.63], [-10.26, 6.51, 13.52], [-1.0, 9.76, 13.52], [-3.24, 8.84, 13.52], [-5.25, 5.67, 13.52], [-9.08, 5.76, 15.4], [-6.66, 6.51, 15.44], [-4.6, 9.76, 15.44], [-3.95, 2.51, 15.49], [-5.13, 3.25, 17.37], [-10.26, 6.51, 17.37], [-5.31, 5.59, 17.37], [-3.19, 8.93, 17.37], [-3.95, 2.51, 19.25], [-4.6, 9.76, 19.3], [-6.66, 6.51, 19.3], [-9.08, 5.76, 19.35], [-10.26, 6.51, 21.23], [-1.0, 9.76, 21.23], [-3.24, 8.84, 21.23], [-5.25, 5.67, 21.23], [-9.08, 5.76, 23.1], [-6.66, 6.51, 23.15], [-4.6, 9.76, 23.15], [-3.95, 2.51, 23.2], [-5.13, 3.25, 25.08], [-10.26, 6.51, 25.08], [-5.31, 5.59, 25.08], [-3.19, 8.93, 25.08], [0.18, 8.95, 26.89], [-4.6, 9.7, 27.06], [-6.45, 6.44, 27.25], [-9.02, 5.74, 27.02], [-3.5, 6.56, 28.54], [-1.01, 9.55, 28.93], [-3.34, 8.78, 29.05], [-5.33, 5.45, 29.28], [-1.79, 2.49, 30.72], [-0.0, 8.27, 30.64], [-0.28, 8.32, 56.48], [-2.09, 5.44, 56.49], [1.54, 7.34, 55.68], [-0.46, 4.18, 55.68], [1.52, 5.14, 55.79], [-1.82, 7.28, 55.45], [-8.97, 7.26, 55.31], [-0.88, 2.1, 55.05], [-1.47, 7.04, 53.32], [0.67, 5.69, 53.32], [-1.37, 2.41, 52.98], [-3.16, 3.55, 52.84], [-5.98, 12.14, 52.14], [-8.01, 8.95, 52.15], [2.49, 7.04, 52.02], [0.23, 3.47, 52.02], [-0.3, 8.32, 49.98], [-2.13, 5.44, 49.98], [1.73, 7.32, 49.89], [-0.36, 4.02, 49.89], [1.46, 5.18, 49.16], [-1.89, 7.3, 48.96], [-9.1, 7.31, 48.81], [-0.97, 2.16, 48.71], [-1.47, 7.04, 46.87], [0.67, 5.69, 46.77], [-1.39, 2.42, 46.62], [-3.18, 3.56, 46.41], [-5.99, 12.16, 45.69], [-8.03, 8.95, 45.69], [2.5, 7.07, 45.59], [0.2, 3.44, 45.6], [-0.3, 8.32, 43.54], [-2.13, 5.44, 43.54], [1.73, 7.32, 43.44], [-0.36, 4.02, 43.45], [1.46, 5.18, 42.72], [-1.89, 7.3, 42.51], [-9.1, 7.31, 42.36], [-0.97, 2.16, 42.26], [-1.47, 7.04, 40.42], [0.67, 5.69, 40.33], [-1.39, 2.42, 40.17], [-3.18, 3.56, 39.97], [-5.99, 12.16, 39.24], [-8.03, 8.95, 39.24], [2.5, 7.07, 39.15], [0.2, 3.44, 39.15], [-0.28, 8.34, 37.1], [-2.1, 5.46, 37.11], [1.75, 7.32, 36.99], [-0.34, 4.05, 37.0], [1.46, 5.2, 36.24], [-1.85, 7.32, 36.06], [-9.05, 7.24, 35.86], [-0.9, 2.15, 35.87], [-1.42, 7.06, 33.97], [0.69, 5.61, 33.78], [-1.34, 2.37, 33.79], [-3.19, 3.44, 33.58], [-5.98, 12.25, 33.41], [-8.1, 9.0, 32.58], [2.57, 7.02, 32.75], [0.11, 3.42, 32.6], [-5.41, 11.57, 56.48], [-7.23, 8.69, 56.49], [-3.59, 10.6, 55.68], [-5.59, 7.44, 55.68], [-3.61, 8.4, 55.79], [-6.95, 10.53, 55.45], [-3.84, 4.01, 55.31], [-6.01, 5.36, 55.05], [-6.6, 10.3, 53.32], [-4.46, 8.94, 53.32], [-6.5, 5.67, 52.98], [-8.29, 6.8, 52.84], [-0.85, 8.89, 52.14], [-2.88, 5.69, 52.15], [-2.64, 10.29, 52.02], [-4.9, 6.72, 52.02], [-5.44, 11.57, 49.98], [-7.26, 8.7, 49.98], [-3.4, 10.58, 49.89], [-5.49, 7.28, 49.89], [-3.67, 8.44, 49.16], [-7.02, 10.56, 48.96], [-3.97, 4.06, 48.81], [-6.1, 5.42, 48.71], [-6.61, 10.29, 46.87], [-4.46, 8.94, 46.77], [-6.52, 5.68, 46.62], [-8.31, 6.81, 46.41], [-0.86, 8.9, 45.69], [-2.9, 5.69, 45.69], [-2.63, 10.33, 45.59], [-4.94, 6.69, 45.6], [-5.44, 11.57, 43.54], [-7.26, 8.7, 43.54], [-3.4, 10.58, 43.44], [-5.49, 7.28, 43.45], [-3.67, 8.44, 42.72], [-7.02, 10.56, 42.51], [-3.97, 4.06, 42.36], [-6.1, 5.42, 42.26], [-6.61, 10.29, 40.42], [-4.46, 8.94, 40.33], [-6.52, 5.68, 40.17], [-8.31, 6.81, 39.97], [-0.86, 8.9, 39.24], [-2.9, 5.69, 39.24], [-2.63, 10.33, 39.15], [-4.94, 6.69, 39.15], [-5.45, 11.55, 37.11], [-7.28, 8.66, 37.1], [-3.4, 10.57, 36.99], [-5.48, 7.25, 36.98], [-3.65, 8.43, 36.3], [-7.03, 10.53, 36.09], [-3.95, 4.09, 35.97], [-6.12, 5.39, 35.79], [-6.61, 10.22, 34.0], [-4.53, 8.75, 33.93], [-6.49, 5.63, 33.67], [-8.23, 6.86, 33.43], [-0.88, 8.93, 32.61], [-3.04, 5.63, 33.45], [-2.69, 10.28, 32.66], [-4.88, 6.59, 32.66]], "largest_force_eV_per_A": 0.034}, "notes_on_the_results": {"warnings": ["Ag₂ZnSnS₄'s bare levels, and so the dipole, are those of its partly filled plane, and may be far from a real surface's. So may the line-up, where the crystals hardly bond."]}, "run_times": ["structure search with the learned potential PET-MAD and D3 (224 atoms): 490 s on 16 vCPUs (AMD EPYC).", "r²SCAN+rVV10 potentials and edges of a bulk crystal in our DFT code, 2 runs (8 to 16 atoms): 5 to 8 s each on 16 vCPUs (AMD EPYC).", "HSE06 band edges of a bulk crystal in our DFT code, 2 runs (8 to 16 atoms): 9 to 12 s each on 16 vCPUs (AMD EPYC).", "r²SCAN+rVV10 relaxation of a slab in our DFT code, 3 runs (96 to 224 atoms): 68 to 493 s each on 16 vCPUs (Intel Xeon).", "r²SCAN+rVV10 single point of a slab in our DFT code (224 atoms): 234 s on 60 vCPUs (Intel Xeon).", "r²SCAN+rVV10 single point of a slab in our DFT code, 2 runs (96 to 128 atoms): 98 to 109 s each on 16 vCPUs (Intel Xeon)."]}